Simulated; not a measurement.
{"property": "local vibrational modes of a defect", "host": "bixbyite Sc₂O₃", "formula": "Sc2O3", "defect": "N on a site of O paired with a vacancy of O", "symbol": "N_O–v_O", "charge": "+1", "space_group_of_the_host": "Ia-3", "series": ["Local modes of N on a site of O paired with another defect, in bixbyite Sc₂O₃", "Local modes of N_O–v_O in bixbyite Sc₂O₃, by charge", "Local modes of N_O–v_O(+1) across hosts"], "method": "Every value is calculated by DFT, and not measured, in the plane-wave PAW program VASP 6.6.1, and is in the meta-GGA r²SCAN unless it's under another method's name. The cell has 80 sites, on the lattice of r²SCAN in our DFT code, with one mean-value k-point, a cutoff of 500 eV and the PAW files N_GW_new, O_GW_new and Sc_sv_GW. Its charge has a uniform background, and its forces no correction for that. Each run began with a rough one in PBEsol, from neutral atoms, whose mismatch in charge can set off a BRMIX warning there. The form and spin that it starts from were the lowest at this charge in HSE06, in a search of many sites, shapes and spins in our DFT code, on an earlier build, in which this charge is stable for some Fermi levels. That leaves out states whose carrier spreads into the host's bands. Such a search misses a lower form in about 4% of cases. r²SCAN relaxed that start, and moved the light atom (N#1) by ±0.02 Å along three axes. The other force constants began as the perfect supercell's in r²SCAN, with guessed springs for new bonds. Those that a local mode needs were then calculated, by further moves along it, until at least 95% of it lay along calculated moves. That analysis is by our own code. To compare methods, the screened hybrid HSE06 and the GGAs PBEsol and RPBE were each set to relax the defect in that cell, and to move it there along the highest of those modes, up to three (only the highest of a degenerate set), allowing for a small change in their shape. All keep that one lattice. Each method's own would change its values. There is no dispersion term, spin–orbit coupling, temperature or zero-point expansion of the lattice.", "lab_check": "For modes of heavier atoms, r²SCAN passed a check against 45 measured lines in semiconductors, with none in an oxide. It found no mode for one. Its harmonic values of the rest were 2.0% off on average and 9% at worst, and its changes between defects in one host were 8% off, with the right sign in 269 of the 270 that were over 3%. HSE06 was about 2% off, and PBEsol and RPBE 3 to 4% too low. Over both H and heavier atoms, 45 isotope shifts were 4.6% off. Most of the measured lines were read in abstracts, reviews and tables, and no mode in a gap of the host's bands was among them.", "known_error": "In 95 defects in oxides, nitrides and other crystals with wide gaps, a cell of about twice this size changed local modes by 0.5% on average and 2.6% at most, but for one that relaxed otherwise. A 2×2×2 k-mesh changed those of about 120 defects by 0.2% on average and 3% at most. Harder PAW files at 950 eV changed 115 defects' modes by 0.5% on average and 7% at most. Moving every atom changed three defects' by at most 0.2%. A mode near a band's edge can count as local in one cell and not in another, and one can be missed if it's weakly localised, above all in a gap, or if it lies mostly on a displaced neighbour. Under 1,000 cm⁻¹ HSE06's values, which come from its forces, are now and then rough. ", "definitions": "A local mode here lies outside the perfect crystal's phonon bands (over 1% above their top, or in a gap and 2.5% clear of them), and has at least 30% of its kinetic energy on the light atoms and their neighbours. The defect's other atoms may have modes of their own, which are given apart, and only where they were calculated and lie over 2% above the bands. The point group is that of the atoms within about 3 Å of the defect, to 0.05 Å. Modes that it makes degenerate are given as one, at their mean, since the cell's shape and its k-points can split them, and can lower the point group too. Wavenumbers are harmonic unless they're called anharmonic, and are for each element's commonest isotope. Whether a mode shows in infrared absorption or Raman scattering isn't calculated. A light atom's force constants and own wavenumbers are with every other atom held, along its three principal axes, and aren't lines of a spectrum. Its quartiles are those of the wavenumbers among which its kinetic energy along that axis is shared once all atoms move. Inside the host's bands these are rough, since they rest mostly on the perfect crystal's force constants, and are no sharp lines. A small v is a vacancy.", "structure_in_r²SCAN": {"shape": "One N lies on a 4-fold site of O, with 4 Sc at 1.99 to 2.29 Å. A 4-fold site of O is empty, 2.64 Å from the N.", "point_group": "C1", "atoms_Å": {"N#1": "0.000 0.000 0.000", "Sc#2": "0.712 0.792 -1.687", "Sc#3": "0.820 -1.495 1.239", "Sc#4": "-1.604 0.592 1.254", "Sc#5": "-1.267 -1.518 -1.154"}, "largest_force_left_eV/Å": 0.006}, "electrons_in_r²SCAN": {"net_spin_μB": 0, "least_gap_within_one_spin_at_the_k_point_eV": 3.26, "energies_of_other_net_spins_above_it_unrelaxed_eV": {"2 μB": 3.07}}, "top_of_the_host's_phonon_bands_in_r²SCAN": "703 cm⁻¹, from the force constants of a perfect cell of 160 sites. Those lack the long-range field of the longest longitudinal optical waves, which may lie higher, or in a gap. Without that field a gap among the optical bands can also close, and a mode in it then isn't listed.", "local_modes": [{"r²SCAN_wavenumber_cm⁻¹": 757, "degeneracy": 1, "lies": "8% above the host's phonon bands", "motion": "It mainly stretches Sc#2–N#1.", "shares_of_its_kinetic_energy": {"N#1": 0.66, "Sc#2": 0.06}, "moves_for_a_longest_of_1": {"N#1": "-0.28 -0.36 0.89", "Sc#2": "0.06 0.07 -0.14", "Sc#5": "0.01 0.01 -0.05"}, "changes_of_bonds_with_those_moves": {"N#1–Sc#2": 1.17, "N#1–Sc#3": -0.7, "N#1–Sc#4": -0.67}, "direction_of_N#1's_move": "27° from a ⟨100⟩ direction", "isotopes_in_r²SCAN": [{"change": "¹⁵N in place of ¹⁴N at N#1", "wavenumber_cm⁻¹": 741, "shift_cm⁻¹": -16.2}], "by_method_cm⁻¹": {"r²SCAN": 757, "HSE06": 762, "PBEsol": 732, "RPBE": 752}, "methods'_range_as_%_of_their_mean": 4.0}], "light_atoms_in_r²SCAN": [{"atom": "N#1", "neighbours_Å": {"Sc#2": 1.995, "Sc#3": 2.107, "Sc#4": 2.12, "Sc#5": 2.29}, "principal_axes": [{"axis": "-0.28 -0.35 0.90", "force_constant_eV/Å²": 23.9, "own_wavenumber_cm⁻¹": 681, "quartiles_cm⁻¹": [640, 760, 760]}, {"axis": "0.77 -0.64 -0.01", "force_constant_eV/Å²": 11.8, "own_wavenumber_cm⁻¹": 479, "quartiles_cm⁻¹": [420, 470, 560]}, {"axis": "-0.58 -0.68 -0.45", "force_constant_eV/Å²": 6.63, "own_wavenumber_cm⁻¹": 359, "quartiles_cm⁻¹": [260, 290, 400]}]}], "bonds_by_method_Å": {"N#1–Sc#2": {"r²SCAN": 1.995, "HSE06": 1.993, "PBEsol": 2.0, "RPBE": 1.989}}, "host_crystal": {"primitive_cell_Å": ["4.9169 4.9169 4.9169", "4.9169 -4.9169 -4.9169", "-4.9169 4.9169 -4.9169"], "supercell_matrices": {"80 sites": [[1, 0, 1], [0, 1, 1], [-1, -1, 0]]}}, "run_times": ["r²SCAN relaxation, force constants and local modes, in VASP, in the small cell (79 atoms): 1,950 s on 16 vCPUs (Intel Xeon).", "HSE06 relaxation and displacements, in VASP, in the small cell (79 atoms): 1,733 s on 32 vCPUs (Intel Xeon).", "PBEsol relaxation and displacements, in VASP, in the small cell (79 atoms): 398 s on 16 vCPUs (Intel Xeon).", "RPBE relaxation and displacements, in VASP, in the small cell (79 atoms): 613 s on 16 vCPUs (Intel Xeon).", "r²SCAN single point at another spin, in VASP, in the small cell (79 atoms): 337 s on 16 vCPUs (Intel Xeon)."]}